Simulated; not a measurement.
{"series": "Thermal ALD from Ni(CH2CHCH2)2 and AlI3 and then H2", "what_changes": "the film or its face", "about": "These values are gathered from the members' own records, and the series may have further members that aren't given here. A pair of members is compared in the methods that have both. The methods disagree on it if two put it in opposite orders, each by more than any stated margin, and it's otherwise too close to tell if one is within that margin. Signs are counted likewise. A percentage is null where the mean size is within the margin. Agreement between methods doesn't show that they're right.", "quantities": [{"quantity": "the lowest temperature at which the precursor by itself goes on depositing its metal, or a carbide, nitride, oxide or phosphide of it, in K", "methods_and_checks": ["Our own mean-field simulations of thermal ALD on one face of the film, every 25 °C from 50 to 650 °C, with rate constants from plane-wave DFT: rev-vdW-DF2's structures and vibrations, and each functional's single points. Doses are 10 Pa of the precursor for 2 s and 100 Pa of each co-reactant for 10 s. optB88-vdW is close kin to rev-vdW-DF2, and RPBE has no dispersion, which can give a molecule a false barrier to landing. The model has only the film's own surface and buries free carbon only where a quantity says so, so it can miss the decomposition that ends a real window. It assumes that by-products never return, so that an uphill cycle can run, that a dose of Si or B limits itself, and that just one layer of a compound film can react in a cycle, and mixes freely. It also assumes that H and a co-reactant's own species don't crowd the precursor's, though in DFT's layers they do. Many windows rest on that, so a note gives rev-vdW-DF2's value with shared crowding where it differs. Each cycle has its own list of steps, whose choice can change a carbon-bearing precursor's growth hundreds of times, and decide whether there is any. A full layer can jam, since a step's products need their whole size in it, which can give a false lack of growth. Growth can be very sensitive to those sizes: making one residue 7% smaller cut one cycle's a hundredfold, and giving fragments that differ only in H their own sizes, in place of one, moved some onsets by over 200 K, in several functionals alike. Growth counts as the film's where it's near its composition, the precursor doesn't go on depositing with its residues, and no one foreign solid stays favoured, with over one atom a nm² of its foreign elements on the face, through all the doses (in unlimited growth, the precursor's) of the last cycle, or of most of the last ones where they swing. One usually is after some dose, so a real film may be impure. Growth doesn't count as self-limited where a longer dose of the precursor, or of a co-reactant with Al or Zn, was found to raise the deposit steeply, to several layers. All four functionals put every checked deposition from a halide, a carbonyl or RuO4 too far uphill, by about half of its enthalpy's mean size, so a lack of growth, or etching, may be false even where they agree. This model missed our pass mark against published processes (70% of each outcome right, and temperatures within 50 K, better than guessing their median and 75% in order). So did an earlier version, whose cases guided its changes. It ran at its own doses, on flat faces, and is fitted to no case, but wasn't built blind to any. Growth counted, self-limited or not, at any temperature that the paper tried, unless one foreign solid stayed favoured. The figures are rev-vdW-DF2's. Its new cases are too few for a pass. Of 6 processes that grew the metal, it grew it in 3, but all of those are just old cases with one more dose. In 6 that grew an oxide or a nitride, it grew no metal, but nothing else either. For 7 precursors, its temperatures of decomposition were a mean 219 K from the published ones (42% of the absolute temperature; +162 K with its sign), or 120 K (23%; +40 K) if their carbon can become graphite, against 85 K for guessing their median. Many of the published ones are only upper bounds, and one is disputed. On the old cases, which are no test of the changes, it grew the metal in 19 of the 24 that did (RPBE in 4, and rev-vdW-DF2 in 2 if every adsorbate crowds every other), and wrongly in 3 of the 11 that didn't. It was off by 78 K (16%; +58 K) in 18 lowest reported temperatures of growth, against 47 K for guessing, and by 267 K (50%; +255 K) in 8 of decomposition, or 126 K (24%; +37 K) with graphite, against 86 K. Temperatures outside 50 to 650 °C count as those ends, and without graphite 9 of the 15 precursors didn't decompose below 650 °C. Most of the processes that grew the metal burn the ligands of Ru, Rh or Ir, and none confirms the model's growth from a chloride, or of a silicide or an aluminide. The model also missed our pass mark on published processes for Co, Cu, Ni, Pt, W and four nitrides, with no silicide or aluminide among them. They were listed beforehand, but the model was then changed after runs on closely related cycles, and a few weren't calculated. In rev-vdW-DF2 it grew the metal in 13 of 15 that did (7 if every adsorbate crowds every other, and 4 in RPBE), though two of those were only a Cu precursor's own decomposition. The count stayed at 13 until more of nitrogen's steps were added, which made it 14, but that came after these results had been seen, so the gain is no test. It grew the metal in just 2 of 12 more that had been set aside as poorer tests. It grew a conducting nitride in 2 of 10 that did, and only from 450 °C. Of 28 that gave an oxide, another nitride or nothing, it wrongly grew the conductor in 11 (4 with that crowding), and nothing in 14. With O₂ or O₃ as the only co-reactant, all 12 processes of Co, Cu, Ni and W really gave oxides, but it gave the metal in 7. It was off by a mean 122 K (23% of the absolute temperature; +89 K with its sign) in 11 lowest reported temperatures of growth, most of all on the nitrides, against 79 K for guessing their median. In 11 temperatures of decomposition, many only bounds and none on Cu or Ni, it was off by 264 K (51%; +264 K), or 135 K (26%; +84 K) with graphite, against 66 K. Those figures count as 650 °C the 2 that didn't grow below that, and the 7 that didn't decompose (1 with graphite)."], "members": [{"member": "NiAl(100)", "note": "With shared crowding, 823 K. Any metal from the precursor by itself grows at this compound face's rates, though it would soon cover the face, so such growth may be false. The precursor's carbon has no sink in the model's main runs, so any that stays shuts the face, and limits the growth by assumption. A lack of deposition by the precursor alone, or a window's upper end, is therefore no sign that it's stable. In the other limit, if its carbon can also become graphite with no barrier, which may be too easy, the precursor alone first goes on depositing at 575 °C in rev-vdW-DF2. Only bare C atoms and chains become graphite, so any other fragments can jam the face, and delay that by over 100 K.", "rev-vdW-DF2": 848.0, "r²SCAN+rVV10": 923.0, "optB88-vdW": 848.0, "RPBE": 873.0}, {"member": "NiAl(110)", "note": "No temperature can be given in r²SCAN+rVV10 and RPBE. With shared crowding, 498 K. Any metal from the precursor by itself grows at this compound face's rates, though it would soon cover the face, so such growth may be false. The precursor's carbon has no sink in the model's main runs, so any that stays shuts the face, and limits the growth by assumption. A lack of deposition by the precursor alone, or a window's upper end, is therefore no sign that it's stable. In the other limit, if its carbon can also become graphite with no barrier, which may be too easy, the precursor alone first goes on depositing at 150 °C in rev-vdW-DF2. Only bare C atoms and chains become graphite, so any other fragments can jam the face, and delay that by over 100 K.", "rev-vdW-DF2": 548.0, "optB88-vdW": 548.0}, {"member": "Ni₂Al₃(10-11)", "note": "With shared crowding, 648 K. Any metal from the precursor by itself grows at this compound face's rates, though it would soon cover the face, so such growth may be false. As the precursor lands, a ligand already lets go of much of its hold on the metal, so its binding includes that, and its first barriers aren't those of the whole molecule. Whether a search finds such a form is partly chance, and can make similar precursors' binding differ by over 2 eV. The precursor's carbon has no sink in the model's main runs, so any that stays shuts the face, and limits the growth by assumption. A lack of deposition by the precursor alone, or a window's upper end, is therefore no sign that it's stable. In the other limit, if its carbon can also become graphite with no barrier, which may be too easy, the precursor alone first goes on depositing at 375 °C in rev-vdW-DF2. Only bare C atoms and chains become graphite, so any other fragments can jam the face, and delay that by over 100 K. Near or below the simulated amounts of C*, DFT's layers rebuild the face or react, so their saturation is unsure, and a real face may go on reacting.", "rev-vdW-DF2": 773.0, "r²SCAN+rVV10": 823.0, "optB88-vdW": 798.0, "RPBE": 748.0}], "agreement": {"margin": 25.0, "all methods but RPBE": {"on_each_member's_sign": {"agree": 3, "disagree": 0}, "on_each_pair's_order": {"agree": 3, "disagree": 0}}, "all methods": {"on_each_member's_sign": {"agree": 3, "disagree": 0}, "on_each_pair's_order": {"agree": 3, "disagree": 0}}, "optB88-vdW against rev-vdW-DF2": {"on_each_member's_sign": {"agree": 3, "disagree": 0}, "on_each_pair's_order": {"agree": 3, "disagree": 0}, "mean_difference": 8.33, "mean_absolute_difference_as_percent_of_the_mean_size": 1.2, "mean_absolute_difference_in_changes_between_members_as_percent_of_their_mean_size": 8.3}, "r²SCAN+rVV10 against rev-vdW-DF2": {"on_each_member's_sign": {"agree": 2, "disagree": 0}, "on_each_pair's_order": {"agree": 1, "disagree": 0}, "mean_difference": 62.5, "mean_absolute_difference_as_percent_of_the_mean_size": 7.7, "mean_absolute_difference_in_changes_between_members_as_percent_of_their_mean_size": 33.3}, "RPBE against rev-vdW-DF2": {"on_each_member's_sign": {"agree": 2, "disagree": 0}, "on_each_pair's_order": {"agree": 1, "disagree": 0}, "mean_difference": 0.0, "mean_absolute_difference_as_percent_of_the_mean_size": 3.1, "mean_absolute_difference_in_changes_between_members_as_percent_of_their_mean_size": 66.7}}}, {"quantity": "the lowest temperature at which one dose of the precursor by itself leaves a C atom a nm² in broken ligands, in K", "methods_and_checks": ["Our own mean-field simulations of thermal ALD on one face of the film, every 25 °C from 50 to 650 °C, with rate constants from plane-wave DFT: rev-vdW-DF2's structures and vibrations, and each functional's single points. Doses are 10 Pa of the precursor for 2 s and 100 Pa of each co-reactant for 10 s. optB88-vdW is close kin to rev-vdW-DF2, and RPBE has no dispersion, which can give a molecule a false barrier to landing. The model has only the film's own surface and buries free carbon only where a quantity says so, so it can miss the decomposition that ends a real window. It assumes that by-products never return, so that an uphill cycle can run, that a dose of Si or B limits itself, and that just one layer of a compound film can react in a cycle, and mixes freely. It also assumes that H and a co-reactant's own species don't crowd the precursor's, though in DFT's layers they do. Many windows rest on that, so a note gives rev-vdW-DF2's value with shared crowding where it differs. Each cycle has its own list of steps, whose choice can change a carbon-bearing precursor's growth hundreds of times, and decide whether there is any. A full layer can jam, since a step's products need their whole size in it, which can give a false lack of growth. Growth can be very sensitive to those sizes: making one residue 7% smaller cut one cycle's a hundredfold, and giving fragments that differ only in H their own sizes, in place of one, moved some onsets by over 200 K, in several functionals alike. Growth counts as the film's where it's near its composition, the precursor doesn't go on depositing with its residues, and no one foreign solid stays favoured, with over one atom a nm² of its foreign elements on the face, through all the doses (in unlimited growth, the precursor's) of the last cycle, or of most of the last ones where they swing. One usually is after some dose, so a real film may be impure. Growth doesn't count as self-limited where a longer dose of the precursor, or of a co-reactant with Al or Zn, was found to raise the deposit steeply, to several layers. All four functionals put every checked deposition from a halide, a carbonyl or RuO4 too far uphill, by about half of its enthalpy's mean size, so a lack of growth, or etching, may be false even where they agree. This model missed our pass mark against published processes (70% of each outcome right, and temperatures within 50 K, better than guessing their median and 75% in order). So did an earlier version, whose cases guided its changes. It ran at its own doses, on flat faces, and is fitted to no case, but wasn't built blind to any. Growth counted, self-limited or not, at any temperature that the paper tried, unless one foreign solid stayed favoured. The figures are rev-vdW-DF2's. Its new cases are too few for a pass. Of 6 processes that grew the metal, it grew it in 3, but all of those are just old cases with one more dose. In 6 that grew an oxide or a nitride, it grew no metal, but nothing else either. For 7 precursors, its temperatures of decomposition were a mean 219 K from the published ones (42% of the absolute temperature; +162 K with its sign), or 120 K (23%; +40 K) if their carbon can become graphite, against 85 K for guessing their median. Many of the published ones are only upper bounds, and one is disputed. On the old cases, which are no test of the changes, it grew the metal in 19 of the 24 that did (RPBE in 4, and rev-vdW-DF2 in 2 if every adsorbate crowds every other), and wrongly in 3 of the 11 that didn't. It was off by 78 K (16%; +58 K) in 18 lowest reported temperatures of growth, against 47 K for guessing, and by 267 K (50%; +255 K) in 8 of decomposition, or 126 K (24%; +37 K) with graphite, against 86 K. Temperatures outside 50 to 650 °C count as those ends, and without graphite 9 of the 15 precursors didn't decompose below 650 °C. Most of the processes that grew the metal burn the ligands of Ru, Rh or Ir, and none confirms the model's growth from a chloride, or of a silicide or an aluminide. The model also missed our pass mark on published processes for Co, Cu, Ni, Pt, W and four nitrides, with no silicide or aluminide among them. They were listed beforehand, but the model was then changed after runs on closely related cycles, and a few weren't calculated. In rev-vdW-DF2 it grew the metal in 13 of 15 that did (7 if every adsorbate crowds every other, and 4 in RPBE), though two of those were only a Cu precursor's own decomposition. The count stayed at 13 until more of nitrogen's steps were added, which made it 14, but that came after these results had been seen, so the gain is no test. It grew the metal in just 2 of 12 more that had been set aside as poorer tests. It grew a conducting nitride in 2 of 10 that did, and only from 450 °C. Of 28 that gave an oxide, another nitride or nothing, it wrongly grew the conductor in 11 (4 with that crowding), and nothing in 14. With O₂ or O₃ as the only co-reactant, all 12 processes of Co, Cu, Ni and W really gave oxides, but it gave the metal in 7. It was off by a mean 122 K (23% of the absolute temperature; +89 K with its sign) in 11 lowest reported temperatures of growth, most of all on the nitrides, against 79 K for guessing their median. In 11 temperatures of decomposition, many only bounds and none on Cu or Ni, it was off by 264 K (51%; +264 K), or 135 K (26%; +84 K) with graphite, against 66 K. Those figures count as 650 °C the 2 that didn't grow below that, and the 7 that didn't decompose (1 with graphite)."], "members": [{"member": "NiAl(100)", "note": "Perhaps lower in rev-vdW-DF2, r²SCAN+rVV10, optB88-vdW and RPBE. With shared crowding, 373 K. Any metal from the precursor by itself grows at this compound face's rates, though it would soon cover the face, so such growth may be false. The precursor's carbon has no sink in the model's main runs, so any that stays shuts the face, and limits the growth by assumption. A lack of deposition by the precursor alone, or a window's upper end, is therefore no sign that it's stable. In the other limit, if its carbon can also become graphite with no barrier, which may be too easy, the precursor alone first goes on depositing at 575 °C in rev-vdW-DF2. Only bare C atoms and chains become graphite, so any other fragments can jam the face, and delay that by over 100 K.", "rev-vdW-DF2": 323.0, "r²SCAN+rVV10": 323.0, "optB88-vdW": 323.0, "RPBE": 323.0}, {"member": "NiAl(110)", "note": "None up to 923 K in RPBE. Perhaps lower in rev-vdW-DF2, r²SCAN+rVV10 and optB88-vdW. Any metal from the precursor by itself grows at this compound face's rates, though it would soon cover the face, so such growth may be false. The precursor's carbon has no sink in the model's main runs, so any that stays shuts the face, and limits the growth by assumption. A lack of deposition by the precursor alone, or a window's upper end, is therefore no sign that it's stable. In the other limit, if its carbon can also become graphite with no barrier, which may be too easy, the precursor alone first goes on depositing at 150 °C in rev-vdW-DF2. Only bare C atoms and chains become graphite, so any other fragments can jam the face, and delay that by over 100 K.", "rev-vdW-DF2": 323.0, "r²SCAN+rVV10": 323.0, "optB88-vdW": 323.0}, {"member": "Ni₂Al₃(10-11)", "note": "Perhaps lower in rev-vdW-DF2, r²SCAN+rVV10 and optB88-vdW. Any metal from the precursor by itself grows at this compound face's rates, though it would soon cover the face, so such growth may be false. As the precursor lands, a ligand already lets go of much of its hold on the metal, so its binding includes that, and its first barriers aren't those of the whole molecule. Whether a search finds such a form is partly chance, and can make similar precursors' binding differ by over 2 eV. The precursor's carbon has no sink in the model's main runs, so any that stays shuts the face, and limits the growth by assumption. A lack of deposition by the precursor alone, or a window's upper end, is therefore no sign that it's stable. In the other limit, if its carbon can also become graphite with no barrier, which may be too easy, the precursor alone first goes on depositing at 375 °C in rev-vdW-DF2. Only bare C atoms and chains become graphite, so any other fragments can jam the face, and delay that by over 100 K. Near or below the simulated amounts of C*, DFT's layers rebuild the face or react, so their saturation is unsure, and a real face may go on reacting.", "rev-vdW-DF2": 323.0, "r²SCAN+rVV10": 323.0, "optB88-vdW": 323.0, "RPBE": 373.0}], "agreement": {"margin": 25.0, "all methods but RPBE": {"on_each_member's_sign": {"agree": 3, "disagree": 0}, "on_each_pair's_order": {"agree": 0, "disagree": 0, "too_close_to_tell": 3}}, "all methods": {"on_each_member's_sign": {"agree": 3, "disagree": 0}, "on_each_pair's_order": {"agree": 0, "disagree": 0, "too_close_to_tell": 3}}, "r²SCAN+rVV10 against rev-vdW-DF2": {"on_each_member's_sign": {"agree": 3, "disagree": 0}, "on_each_pair's_order": {"agree": 0, "disagree": 0, "too_close_to_tell": 3}, "mean_difference": 0.0, "mean_absolute_difference_as_percent_of_the_mean_size": 0.0, "mean_absolute_difference_in_changes_between_members_as_percent_of_their_mean_size": null}, "optB88-vdW against rev-vdW-DF2": {"on_each_member's_sign": {"agree": 3, "disagree": 0}, "on_each_pair's_order": {"agree": 0, "disagree": 0, "too_close_to_tell": 3}, "mean_difference": 0.0, "mean_absolute_difference_as_percent_of_the_mean_size": 0.0, "mean_absolute_difference_in_changes_between_members_as_percent_of_their_mean_size": null}, "RPBE against rev-vdW-DF2": {"on_each_member's_sign": {"agree": 2, "disagree": 0}, "on_each_pair's_order": {"agree": 0, "disagree": 0, "too_close_to_tell": 1}, "mean_difference": 25.0, "mean_absolute_difference_as_percent_of_the_mean_size": 7.7, "mean_absolute_difference_in_changes_between_members_as_percent_of_their_mean_size": null}}}, {"quantity": "the lowest temperature at which the precursor by itself goes on depositing if its carbon can also become graphite with no barrier, in K", "methods_and_checks": ["Our own mean-field simulations of thermal ALD on one face of the film, every 25 °C from 50 to 650 °C, with rate constants from plane-wave DFT: rev-vdW-DF2's structures and vibrations, and each functional's single points. Doses are 10 Pa of the precursor for 2 s and 100 Pa of each co-reactant for 10 s. optB88-vdW is close kin to rev-vdW-DF2, and RPBE has no dispersion, which can give a molecule a false barrier to landing. The model has only the film's own surface and buries free carbon only where a quantity says so, so it can miss the decomposition that ends a real window. It assumes that by-products never return, so that an uphill cycle can run, that a dose of Si or B limits itself, and that just one layer of a compound film can react in a cycle, and mixes freely. It also assumes that H and a co-reactant's own species don't crowd the precursor's, though in DFT's layers they do. Many windows rest on that, so a note gives rev-vdW-DF2's value with shared crowding where it differs. Each cycle has its own list of steps, whose choice can change a carbon-bearing precursor's growth hundreds of times, and decide whether there is any. A full layer can jam, since a step's products need their whole size in it, which can give a false lack of growth. Growth can be very sensitive to those sizes: making one residue 7% smaller cut one cycle's a hundredfold, and giving fragments that differ only in H their own sizes, in place of one, moved some onsets by over 200 K, in several functionals alike. Growth counts as the film's where it's near its composition, the precursor doesn't go on depositing with its residues, and no one foreign solid stays favoured, with over one atom a nm² of its foreign elements on the face, through all the doses (in unlimited growth, the precursor's) of the last cycle, or of most of the last ones where they swing. One usually is after some dose, so a real film may be impure. Growth doesn't count as self-limited where a longer dose of the precursor, or of a co-reactant with Al or Zn, was found to raise the deposit steeply, to several layers. All four functionals put every checked deposition from a halide, a carbonyl or RuO4 too far uphill, by about half of its enthalpy's mean size, so a lack of growth, or etching, may be false even where they agree. This model missed our pass mark against published processes (70% of each outcome right, and temperatures within 50 K, better than guessing their median and 75% in order). So did an earlier version, whose cases guided its changes. It ran at its own doses, on flat faces, and is fitted to no case, but wasn't built blind to any. Growth counted, self-limited or not, at any temperature that the paper tried, unless one foreign solid stayed favoured. The figures are rev-vdW-DF2's. Its new cases are too few for a pass. Of 6 processes that grew the metal, it grew it in 3, but all of those are just old cases with one more dose. In 6 that grew an oxide or a nitride, it grew no metal, but nothing else either. For 7 precursors, its temperatures of decomposition were a mean 219 K from the published ones (42% of the absolute temperature; +162 K with its sign), or 120 K (23%; +40 K) if their carbon can become graphite, against 85 K for guessing their median. Many of the published ones are only upper bounds, and one is disputed. On the old cases, which are no test of the changes, it grew the metal in 19 of the 24 that did (RPBE in 4, and rev-vdW-DF2 in 2 if every adsorbate crowds every other), and wrongly in 3 of the 11 that didn't. It was off by 78 K (16%; +58 K) in 18 lowest reported temperatures of growth, against 47 K for guessing, and by 267 K (50%; +255 K) in 8 of decomposition, or 126 K (24%; +37 K) with graphite, against 86 K. Temperatures outside 50 to 650 °C count as those ends, and without graphite 9 of the 15 precursors didn't decompose below 650 °C. Most of the processes that grew the metal burn the ligands of Ru, Rh or Ir, and none confirms the model's growth from a chloride, or of a silicide or an aluminide. The model also missed our pass mark on published processes for Co, Cu, Ni, Pt, W and four nitrides, with no silicide or aluminide among them. They were listed beforehand, but the model was then changed after runs on closely related cycles, and a few weren't calculated. In rev-vdW-DF2 it grew the metal in 13 of 15 that did (7 if every adsorbate crowds every other, and 4 in RPBE), though two of those were only a Cu precursor's own decomposition. The count stayed at 13 until more of nitrogen's steps were added, which made it 14, but that came after these results had been seen, so the gain is no test. It grew the metal in just 2 of 12 more that had been set aside as poorer tests. It grew a conducting nitride in 2 of 10 that did, and only from 450 °C. Of 28 that gave an oxide, another nitride or nothing, it wrongly grew the conductor in 11 (4 with that crowding), and nothing in 14. With O₂ or O₃ as the only co-reactant, all 12 processes of Co, Cu, Ni and W really gave oxides, but it gave the metal in 7. It was off by a mean 122 K (23% of the absolute temperature; +89 K with its sign) in 11 lowest reported temperatures of growth, most of all on the nitrides, against 79 K for guessing their median. In 11 temperatures of decomposition, many only bounds and none on Cu or Ni, it was off by 264 K (51%; +264 K), or 135 K (26%; +84 K) with graphite, against 66 K. Those figures count as 650 °C the 2 that didn't grow below that, and the 7 that didn't decompose (1 with graphite)."], "members": [{"member": "NiAl(100)", "note": "With shared crowding, 823 K. Any metal from the precursor by itself grows at this compound face's rates, though it would soon cover the face, so such growth may be false. The precursor's carbon has no sink in the model's main runs, so any that stays shuts the face, and limits the growth by assumption. A lack of deposition by the precursor alone, or a window's upper end, is therefore no sign that it's stable. In the other limit, if its carbon can also become graphite with no barrier, which may be too easy, the precursor alone first goes on depositing at 575 °C in rev-vdW-DF2. Only bare C atoms and chains become graphite, so any other fragments can jam the face, and delay that by over 100 K.", "rev-vdW-DF2": 848.0, "r²SCAN+rVV10": 923.0, "optB88-vdW": 848.0, "RPBE": 873.0}, {"member": "NiAl(110)", "note": "No temperature can be given in RPBE. With shared crowding, 448 K. Any metal from the precursor by itself grows at this compound face's rates, though it would soon cover the face, so such growth may be false. The precursor's carbon has no sink in the model's main runs, so any that stays shuts the face, and limits the growth by assumption. A lack of deposition by the precursor alone, or a window's upper end, is therefore no sign that it's stable. In the other limit, if its carbon can also become graphite with no barrier, which may be too easy, the precursor alone first goes on depositing at 150 °C in rev-vdW-DF2. Only bare C atoms and chains become graphite, so any other fragments can jam the face, and delay that by over 100 K.", "rev-vdW-DF2": 423.0, "r²SCAN+rVV10": 423.0, "optB88-vdW": 448.0}, {"member": "Ni₂Al₃(10-11)", "note": "Any metal from the precursor by itself grows at this compound face's rates, though it would soon cover the face, so such growth may be false. As the precursor lands, a ligand already lets go of much of its hold on the metal, so its binding includes that, and its first barriers aren't those of the whole molecule. Whether a search finds such a form is partly chance, and can make similar precursors' binding differ by over 2 eV. The precursor's carbon has no sink in the model's main runs, so any that stays shuts the face, and limits the growth by assumption. A lack of deposition by the precursor alone, or a window's upper end, is therefore no sign that it's stable. In the other limit, if its carbon can also become graphite with no barrier, which may be too easy, the precursor alone first goes on depositing at 375 °C in rev-vdW-DF2. Only bare C atoms and chains become graphite, so any other fragments can jam the face, and delay that by over 100 K. Near or below the simulated amounts of C*, DFT's layers rebuild the face or react, so their saturation is unsure, and a real face may go on reacting.", "rev-vdW-DF2": 648.0, "r²SCAN+rVV10": 698.0, "optB88-vdW": 673.0, "RPBE": 673.0}], "agreement": {"margin": 25.0, "all methods but RPBE": {"on_each_member's_sign": {"agree": 3, "disagree": 0}, "on_each_pair's_order": {"agree": 3, "disagree": 0}}, "all methods": {"on_each_member's_sign": {"agree": 3, "disagree": 0}, "on_each_pair's_order": {"agree": 3, "disagree": 0}}, "r²SCAN+rVV10 against rev-vdW-DF2": {"on_each_member's_sign": {"agree": 3, "disagree": 0}, "on_each_pair's_order": {"agree": 3, "disagree": 0}, "mean_difference": 41.7, "mean_absolute_difference_as_percent_of_the_mean_size": 6.5, "mean_absolute_difference_in_changes_between_members_as_percent_of_their_mean_size": 17.6}, "optB88-vdW against rev-vdW-DF2": {"on_each_member's_sign": {"agree": 3, "disagree": 0}, "on_each_pair's_order": {"agree": 3, "disagree": 0}, "mean_difference": 16.7, "mean_absolute_difference_as_percent_of_the_mean_size": 2.6, "mean_absolute_difference_in_changes_between_members_as_percent_of_their_mean_size": 5.9}, "RPBE against rev-vdW-DF2": {"on_each_member's_sign": {"agree": 2, "disagree": 0}, "on_each_pair's_order": {"agree": 1, "disagree": 0}, "mean_difference": 25.0, "mean_absolute_difference_as_percent_of_the_mean_size": 3.3, "mean_absolute_difference_in_changes_between_members_as_percent_of_their_mean_size": 0.0}}}, {"quantity": "the width of the film's window of self-limited growth up to 400 °C, in K (25 for each temperature in it)", "methods_and_checks": ["Our own mean-field simulations of thermal ALD on one face of the film, every 25 °C from 50 to 650 °C, with rate constants from plane-wave DFT: rev-vdW-DF2's structures and vibrations, and each functional's single points. Doses are 10 Pa of the precursor for 2 s and 100 Pa of each co-reactant for 10 s. optB88-vdW is close kin to rev-vdW-DF2, and RPBE has no dispersion, which can give a molecule a false barrier to landing. The model has only the film's own surface and buries free carbon only where a quantity says so, so it can miss the decomposition that ends a real window. It assumes that by-products never return, so that an uphill cycle can run, that a dose of Si or B limits itself, and that just one layer of a compound film can react in a cycle, and mixes freely. It also assumes that H and a co-reactant's own species don't crowd the precursor's, though in DFT's layers they do. Many windows rest on that, so a note gives rev-vdW-DF2's value with shared crowding where it differs. Each cycle has its own list of steps, whose choice can change a carbon-bearing precursor's growth hundreds of times, and decide whether there is any. A full layer can jam, since a step's products need their whole size in it, which can give a false lack of growth. Growth can be very sensitive to those sizes: making one residue 7% smaller cut one cycle's a hundredfold, and giving fragments that differ only in H their own sizes, in place of one, moved some onsets by over 200 K, in several functionals alike. Growth counts as the film's where it's near its composition, the precursor doesn't go on depositing with its residues, and no one foreign solid stays favoured, with over one atom a nm² of its foreign elements on the face, through all the doses (in unlimited growth, the precursor's) of the last cycle, or of most of the last ones where they swing. One usually is after some dose, so a real film may be impure. Growth doesn't count as self-limited where a longer dose of the precursor, or of a co-reactant with Al or Zn, was found to raise the deposit steeply, to several layers. All four functionals put every checked deposition from a halide, a carbonyl or RuO4 too far uphill, by about half of its enthalpy's mean size, so a lack of growth, or etching, may be false even where they agree. This model missed our pass mark against published processes (70% of each outcome right, and temperatures within 50 K, better than guessing their median and 75% in order). So did an earlier version, whose cases guided its changes. It ran at its own doses, on flat faces, and is fitted to no case, but wasn't built blind to any. Growth counted, self-limited or not, at any temperature that the paper tried, unless one foreign solid stayed favoured. The figures are rev-vdW-DF2's. Its new cases are too few for a pass. Of 6 processes that grew the metal, it grew it in 3, but all of those are just old cases with one more dose. In 6 that grew an oxide or a nitride, it grew no metal, but nothing else either. For 7 precursors, its temperatures of decomposition were a mean 219 K from the published ones (42% of the absolute temperature; +162 K with its sign), or 120 K (23%; +40 K) if their carbon can become graphite, against 85 K for guessing their median. Many of the published ones are only upper bounds, and one is disputed. On the old cases, which are no test of the changes, it grew the metal in 19 of the 24 that did (RPBE in 4, and rev-vdW-DF2 in 2 if every adsorbate crowds every other), and wrongly in 3 of the 11 that didn't. It was off by 78 K (16%; +58 K) in 18 lowest reported temperatures of growth, against 47 K for guessing, and by 267 K (50%; +255 K) in 8 of decomposition, or 126 K (24%; +37 K) with graphite, against 86 K. Temperatures outside 50 to 650 °C count as those ends, and without graphite 9 of the 15 precursors didn't decompose below 650 °C. Most of the processes that grew the metal burn the ligands of Ru, Rh or Ir, and none confirms the model's growth from a chloride, or of a silicide or an aluminide. The model also missed our pass mark on published processes for Co, Cu, Ni, Pt, W and four nitrides, with no silicide or aluminide among them. They were listed beforehand, but the model was then changed after runs on closely related cycles, and a few weren't calculated. In rev-vdW-DF2 it grew the metal in 13 of 15 that did (7 if every adsorbate crowds every other, and 4 in RPBE), though two of those were only a Cu precursor's own decomposition. The count stayed at 13 until more of nitrogen's steps were added, which made it 14, but that came after these results had been seen, so the gain is no test. It grew the metal in just 2 of 12 more that had been set aside as poorer tests. It grew a conducting nitride in 2 of 10 that did, and only from 450 °C. Of 28 that gave an oxide, another nitride or nothing, it wrongly grew the conductor in 11 (4 with that crowding), and nothing in 14. With O₂ or O₃ as the only co-reactant, all 12 processes of Co, Cu, Ni and W really gave oxides, but it gave the metal in 7. It was off by a mean 122 K (23% of the absolute temperature; +89 K with its sign) in 11 lowest reported temperatures of growth, most of all on the nitrides, against 79 K for guessing their median. In 11 temperatures of decomposition, many only bounds and none on Cu or Ni, it was off by 264 K (51%; +264 K), or 135 K (26%; +84 K) with graphite, against 66 K. Those figures count as 650 °C the 2 that didn't grow below that, and the 7 that didn't decompose (1 with graphite)."], "members": [{"member": "NiAl(100)", "note": "Any metal from the precursor by itself grows at this compound face's rates, though it would soon cover the face, so such growth may be false. The precursor's carbon has no sink in the model's main runs, so any that stays shuts the face, and limits the growth by assumption. A lack of deposition by the precursor alone, or a window's upper end, is therefore no sign that it's stable. In the other limit, if its carbon can also become graphite with no barrier, which may be too easy, the precursor alone first goes on depositing at 575 °C in rev-vdW-DF2. Only bare C atoms and chains become graphite, so any other fragments can jam the face, and delay that by over 100 K.", "rev-vdW-DF2": 0.0, "r²SCAN+rVV10": 0.0, "optB88-vdW": 0.0, "RPBE": 0.0}, {"member": "NiAl(110)", "note": "With shared crowding, 0 K. The precursor's own deposition leaves 0 K of rev-vdW-DF2's window if its carbon can also become graphite with no barrier. At 400 °C rev-vdW-DF2 favours solid C after Ni(CH2CHCH2)2, by 1.34 eV an atom; and C after AlI3, by 1.18 eV an atom. The model keeps such atoms on top, for another dose to remove, so a real film may be less pure, or that solid. Any metal from the precursor by itself grows at this compound face's rates, though it would soon cover the face, so such growth may be false. The precursor's carbon has no sink in the model's main runs, so any that stays shuts the face, and limits the growth by assumption. A lack of deposition by the precursor alone, or a window's upper end, is therefore no sign that it's stable. In the other limit, if its carbon can also become graphite with no barrier, which may be too easy, the precursor alone first goes on depositing at 150 °C in rev-vdW-DF2. Only bare C atoms and chains become graphite, so any other fragments can jam the face, and delay that by over 100 K.", "rev-vdW-DF2": 50.0, "r²SCAN+rVV10": 25.0, "optB88-vdW": 0.0, "RPBE": 0.0}, {"member": "Ni₂Al₃(10-11)", "note": "Any metal from the precursor by itself grows at this compound face's rates, though it would soon cover the face, so such growth may be false. As the precursor lands, a ligand already lets go of much of its hold on the metal, so its binding includes that, and its first barriers aren't those of the whole molecule. Whether a search finds such a form is partly chance, and can make similar precursors' binding differ by over 2 eV. The precursor's carbon has no sink in the model's main runs, so any that stays shuts the face, and limits the growth by assumption. A lack of deposition by the precursor alone, or a window's upper end, is therefore no sign that it's stable. In the other limit, if its carbon can also become graphite with no barrier, which may be too easy, the precursor alone first goes on depositing at 375 °C in rev-vdW-DF2. Only bare C atoms and chains become graphite, so any other fragments can jam the face, and delay that by over 100 K. At 350 °C in optB88-vdW, where no growth is given, Ni starts to deposit within 200 more cycles, though perhaps not as the pure film. A functional was run so long at one temperature at most, so growth may start late at others too. Near or below the simulated amounts of C*, DFT's layers rebuild the face or react, so their saturation is unsure, and a real face may go on reacting.", "rev-vdW-DF2": 0.0, "r²SCAN+rVV10": 0.0, "optB88-vdW": 0.0, "RPBE": 0.0}], "agreement": {"margin": 25.0, "all methods but RPBE": {"on_each_member's_sign": {"agree": 0, "disagree": 0, "too_close_to_tell": 3}, "on_each_pair's_order": {"agree": 0, "disagree": 0, "too_close_to_tell": 3}}, "all methods": {"on_each_member's_sign": {"agree": 0, "disagree": 0, "too_close_to_tell": 3}, "on_each_pair's_order": {"agree": 0, "disagree": 0, "too_close_to_tell": 3}}, "r²SCAN+rVV10 against rev-vdW-DF2": {"on_each_member's_sign": {"agree": 0, "disagree": 0, "too_close_to_tell": 3}, "on_each_pair's_order": {"agree": 0, "disagree": 0, "too_close_to_tell": 3}, "mean_difference": -8.33, "mean_absolute_difference_as_percent_of_the_mean_size": null, "mean_absolute_difference_in_changes_between_members_as_percent_of_their_mean_size": 50.0}, "optB88-vdW against rev-vdW-DF2": {"on_each_member's_sign": {"agree": 0, "disagree": 0, "too_close_to_tell": 3}, "on_each_pair's_order": {"agree": 0, "disagree": 0, "too_close_to_tell": 3}, "mean_difference": -16.7, "mean_absolute_difference_as_percent_of_the_mean_size": null, "mean_absolute_difference_in_changes_between_members_as_percent_of_their_mean_size": 100.0}, "RPBE against rev-vdW-DF2": {"on_each_member's_sign": {"agree": 0, "disagree": 0, "too_close_to_tell": 3}, "on_each_pair's_order": {"agree": 0, "disagree": 0, "too_close_to_tell": 3}, "mean_difference": -16.7, "mean_absolute_difference_as_percent_of_the_mean_size": null, "mean_absolute_difference_in_changes_between_members_as_percent_of_their_mean_size": 100.0}}}]}